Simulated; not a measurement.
{"series": "Adsorption of NF3 on rutile SnO₂(110)", "what_changes": "how the surface is ended", "about": "These values are gathered from the members' own records, and the series may have further members that aren't given here. A pair of members is compared in the methods that have both. The methods disagree on it if two put it in opposite orders, each by more than any stated margin, and it's otherwise too close to tell if one is within that margin. Signs are counted likewise. A percentage is null where the mean size is within the margin. Agreement between methods doesn't show that they're right.", "quantities": [{"quantity": "adsorption energy, in eV", "methods_and_checks": ["Plane-wave PAW DFT, with one adsorbate in a periodic slab's cell. A learned potential proposed the poses, r²SCAN+rVV10 relaxed the best, and the other functionals took its lowest structure, which they relaxed again on metals and left as it was elsewhere, so another form may be lower in them. Each value is for the lowest structure found in which the adsorbate stays whole, counted from the clean slab and the free adsorbate, and is negative for binding. A member that reacted in every start, or in effect in its lowest structure, is missing. Reactions weren't searched for and no barrier was calculated, so a member with no remark on a lower product may be only metastable too. Members can also differ in their cell, as each one's coverage shows, and unlike surfaces in their slab's thickness and in how fully they're ended."], "members": [{"member": "bare rutile SnO₂(110)", "note": "0.8 per nm²; N partly bonded to the surface's Sn at 2.58 Å; the search also met a lower product of a reaction, at -6.47 eV in r²SCAN+rVV10; its class is unchecked against measurements", "r²SCAN+rVV10": -0.57, "rev-vdW-DF2": -0.36, "RPBE-D3": -0.2, "HSE06-D3": -0.45, "ωB97M-V": -0.58}, {"member": "fluorinated rutile SnO₂(110), with 4.7 terminal F and 4.7 bridging F per nm²", "note": "0.8 per nm²; no bond to the surface; its class is unchecked against measurements", "r²SCAN+rVV10": -0.26, "rev-vdW-DF2": -0.16, "RPBE-D3": -0.1, "HSE06-D3": -0.14, "ωB97M-V": -0.22}, {"member": "hydroxylated rutile SnO₂(110), with 4.7 terminal OH and 4.7 bridging OH per nm²", "note": "0.8 per nm²; no bond to the surface; its class is unchecked against measurements", "r²SCAN+rVV10": -0.27, "rev-vdW-DF2": -0.18, "RPBE-D3": -0.13, "HSE06-D3": -0.17, "ωB97M-V": -0.25}], "agreement": {"margin": 0.05, "all methods": {"on_each_member's_sign": {"agree": 3, "disagree": 0}, "on_each_pair's_order": {"agree": 2, "disagree": 0, "too_close_to_tell": 1}}, "rev-vdW-DF2 against r²SCAN+rVV10": {"on_each_member's_sign": {"agree": 3, "disagree": 0}, "on_each_pair's_order": {"agree": 2, "disagree": 0, "too_close_to_tell": 1}, "mean_difference": 0.133, "mean_absolute_difference_as_percent_of_the_mean_size": 36.4, "mean_absolute_difference_in_changes_between_members_as_percent_of_their_mean_size": 38.7}, "RPBE-D3 against r²SCAN+rVV10": {"on_each_member's_sign": {"agree": 3, "disagree": 0}, "on_each_pair's_order": {"agree": 2, "disagree": 0, "too_close_to_tell": 1}, "mean_difference": 0.223, "mean_absolute_difference_as_percent_of_the_mean_size": 60.9, "mean_absolute_difference_in_changes_between_members_as_percent_of_their_mean_size": 74.2}, "HSE06-D3 against r²SCAN+rVV10": {"on_each_member's_sign": {"agree": 3, "disagree": 0}, "on_each_pair's_order": {"agree": 2, "disagree": 0, "too_close_to_tell": 1}, "mean_difference": 0.113, "mean_absolute_difference_as_percent_of_the_mean_size": 30.9, "mean_absolute_difference_in_changes_between_members_as_percent_of_their_mean_size": 6.5}, "ωB97M-V against r²SCAN+rVV10": {"on_each_member's_sign": {"agree": 3, "disagree": 0}, "on_each_pair's_order": {"agree": 2, "disagree": 0, "too_close_to_tell": 1}, "mean_difference": 0.0167, "mean_absolute_difference_as_percent_of_the_mean_size": 6.4, "mean_absolute_difference_in_changes_between_members_as_percent_of_their_mean_size": 16.1}}}]}